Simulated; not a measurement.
{"formula": "Cs4PbS3", "space_group": "P2_1", "property": "Bader charges", "method": {"name": "r²SCAN+rVV10, with Bader's analysis of the density", "program": "our DFT code", "known_error": "In our tests on over 100 crystals, our DFT code's and VASP's mean charges of an element differed by 0.01 e in the median, and by about 0.3 e at most, in perchlorates, where our DFT code's match a calculation with all the electrons."}, "notes": ["A Bader charge is not an oxidation state: in a salt it's usually smaller, and in an alloy it also counts how the atoms share the space.", "Our own script averages the atoms' charges, and gives any maximum of the density on a bond between two like atoms of a non-metal or metalloid to those atoms.", "The values leave out spin–orbit coupling.", "The remaining notes are on the crystal's structure and ground state.", "The gap in r²SCAN+rVV10 is typically 20 to 30% too narrow, by our tests."], "values": {"mean_charges_e": {"Cs": 0.77, "Pb": 0.63, "S": -1.24}, "mean_basin_volumes_Å3": {"Cs": 39.9, "Pb": 36.0, "S": 39.1}}, "structure": {"cell": {"a": 12.998, "b": 7.959, "c": 13.55, "beta": 113.93}, "sites": [["Cs", "2a", -0.0001, 0, 0.3834], ["Cs", "2a", 0.0538, 0.2364, 0.8829], ["Cs", "2a", 0.1495, 0.4373, 0.39], ["Cs", "2a", 0.2239, 0.7996, 0.8501], ["Cs", "2a", 0.2253, 0.5419, 0.1278], ["Cs", "2a", 0.3381, 0.9214, 0.5838], ["Cs", "2a", 0.4723, 0.1219, 0.1189], ["Cs", "2a", 0.4929, 0.3832, 0.5948], ["Pb", "2a", 0.2174, 0.0578, 0.1883], ["Pb", "2a", 0.3175, 0.2734, 0.764], ["S", "2a", 0.0265, 0.2175, 0.1417], ["S", "2a", 0.1254, 0.1157, 0.6599], ["S", "2a", 0.2136, 0.8213, 0.32], ["S", "2a", 0.2783, 0.5587, 0.658], ["S", "2a", 0.3136, 0.4001, 0.94], ["S", "2a", 0.3736, 0.261, 0.3288]], "relaxed_in": "r²SCAN+rVV10", "starting_structure": "a guess, made by putting other elements into another crystal's structure, and relaxing or resizing it with learned potentials"}, "ground_state": {"method": "r²SCAN+rVV10", "program": "our DFT code", "energy_above_hull_meV_per_atom": 2, "magnetic_order": "none"}, "notes_on_the_results": {"notes": ["The basins leave out 2% of the cell, where the density is under 0.001 electrons per bohr³."]}, "run_times": {"this_property": ["Our DFT code, r²SCAN+rVV10 single point with Bader charges (32 atoms, 36 k-points): 48 s on 16 vCPUs (AMD EPYC)."]}}